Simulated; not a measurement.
{"material": "Pmmn TaNi₃(010) on Fm-3m K₂PdCl₆(100)", "family": "metals on semiconductors and insulators", "design": {"substrate": "K2PdCl6", "film": "TaNi3", "fit": 1}, "method": "Our DFT code. r²SCAN+rVV10 with PAW at 480 eV and a dipole correction, on two stoichiometric slabs that meet at one interface, in vacuum. A metal's slab is about 12 Å thick, and another's about 18 to 22 Å, or less in the densest crystals. The learned potential PET-MAD, with D3, thins the strained film, relaxes each slab's far face, and searches the placings of a few stored endings. It moves a magnetic metal, and some other magnets, only as a whole, and those thin as a usual metal does. For up to three pairs of endings, DFT then relaxes up to 6 Å on each side of the interface, with the rest of the film rigid, and the same atoms of each slab alone. The values are those of the pair with the highest work of separation less the cost of its two cuts, which is the potential's less what the bare slabs gain in DFT. Band edges are the unstrained bulk crystals' in HSE06, plus spin–orbit shifts from r²SCAN in VASP where an element is as heavy as Cu (in a magnet, only with Se, Br, Te or I). They are lined up by the atoms' potentials in each slab's middle, and followed to the interface along any field there. Where a metal's carriers enter r²SCAN's own bands, they are read just behind the relaxed atoms. The crystals were relaxed once beforehand in VASP's r²SCAN+rVV10, and PET-MAD ranked their faces.", "check_against_measurements": {"summary": "The barriers were compared with published measurements on 249 pairs, whatever face was measured and with a pair's two barriers related by its measured gap, and were 0.45 eV off for electrons and 0.53 for holes (root mean square), with the largest misses on wide gaps. Their differences between two substrates under one metal beat predicting none, though for electrons only narrowly without the gaps of over 5 eV, but those between two metals on one substrate didn't: they were 0.44 eV off against 0.38, though 70% of those measured at 0.2 eV or more had the right sign. The works were compared with those of 62 pairs, mostly from liquid drops on ceramics or glass and then raised by 28% (the median by which the solid metals' calculated surface energies exceed their liquids' measured surface tensions), and were 0.76 J/m² too high on average, most of all on nitrides, SiC and diamond, and their differences were worse than predicting none (1.04 against 0.54 J/m²). The dipole is unchecked. Where two metals' barriers were calculated to differ by 0.65 eV or more, the measured difference was typically a third of that, so a ranking of metals is the calculation's, and may not hold in real contacts. The 25 electron barriers that were calculated at 0.6 eV or less, with 1.5 eV or more for holes, were 0.5 eV too low on average. About a fifth of the library was added after this comparison: most of its magnets, ordered alloys and semimetals, every crystal of over 24 atoms, and those with Pr, Nd or a noble gas. Eleven electron barriers with those metals, seven of them Cr's, were then 0.77 eV off, or 0.43 without Cr on BN, which was 2.2 eV too low. Three more were stopped unfinished.", "properties": {"electron barrier": {"bar": "missed, with an error in a change of substrate of 0.63 eV, against a bar of 0.40 and 1.31 for predicting no change", "least_change_taken_as_resolved": "0.65 eV"}, "hole barrier": {"bar": "missed, with an error in a change of substrate of 0.80 eV, against a bar of 0.40 and 1.71 for predicting no change", "least_change_taken_as_resolved": "0.8 eV"}}, "failed": {"a barrier's change between two metals on one substrate": "an error of 0.44 eV, against a bar of 0.40 and 0.38 for predicting no change", "work of separation": "an error in a change of 1.04 J/m², against a bar of 0.45 and 0.54 for predicting no change"}}, "known_limit": "Against measurements of liquid metals on crystals with a gap, this method's works of separation did worse than predicting no change. They are those of ideal, clean faces, and can be many times the measured ones, above all on diamond, SiC and nitrides. Our DFT code often warns that a k-mesh, which is shifted off Γ, lacks the crystal's symmetry. For 107 bulk crystals with that warning, the HSE06 gaps were within 0.1 eV of VASP's. Its effect on the slabs is untested.", "no_result": "In the learned potential PET-MAD the two crystals' atoms mix at once, so the search found no abrupt interface.", "run_times": ["r²SCAN+rVV10 potentials and edges of a bulk crystal in our DFT code (9 atoms): 6 s on 16 vCPUs (AMD EPYC).", "HSE06 band edges of a bulk crystal in our DFT code (9 atoms): 10 s on 16 vCPUs (AMD EPYC)."]}